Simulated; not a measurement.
{"material": "P2₁2₁2₁ Rb₂S₅(001) on C2/c Y₂SiO₅(10-1)", "family": "junctions of semiconductors and insulators", "design": {"substrate": "Y2SiO5", "film": "Rb2S5", "fit": 1}, "method": "One abrupt interface between two stoichiometric slabs in vacuum, at 0 K, with the film strained to the substrate. Indices are on the axes of each space group's standard setting. Each crystal was relaxed beforehand in r²SCAN+rVV10 in VASP. The learned potential PET-MAD ranked its faces and endings, and with D3 chose the arrangement, and but for magnetic metals and some other magnets set the film's thinning and inner displacements and each slab's far face, which DFT holds as they are. r²SCAN+rVV10 in our DFT code (PAW, 480 eV, dipole correction) relaxed up to 6 Å on each side of the interface, and the same atoms of each slab alone, for up to three pairs of endings. The values are those of the pair with the highest work of separation less the cost of its two cuts, which is the potential's less what the bare slabs gain in DFT. Band edges are those of the unstrained bulk crystals in HSE06, plus any spin–orbit shift from r²SCAN in VASP, lined up by the atoms' potentials in each slab's middle, and followed to the interface along any field there.", "check_against_measurements": {"summary": "The valence offsets were compared with published measurements on 103 pairs, whatever face was measured, and the conduction offsets on 40, many of them derived from measured gaps. They were 0.91 and 0.93 eV off (root mean square). Half of the valence offsets were within 0.38 eV, but 19 missed by over 1 eV, and the worst by 3.9 eV. Sorted afterwards, those with a face that is said to be made neutral by a partly filled plane, or with a warning of a field, did no better than predicting no change, and those with a gap of over 6 eV were about 1.2 eV off. The work and the dipole are unchecked. About a fifth of the library was added after this comparison: most of its magnets, ordered alloys and semimetals, every crystal of over 24 atoms, and those with Pr, Nd or a noble gas.", "properties": {"valence offset": {"bar": "missed, with a mean error in a change of 0.92 eV, against a bar of 0.35 and 1.76 for predicting no change", "least_change_taken_as_resolved": "0.95 eV"}, "conduction offset": {"bar": "missed, with a mean error in a change of 0.70 eV, against a bar of 0.35 and 1.42 for predicting no change", "least_change_taken_as_resolved": "0.95 eV"}}}, "known_limit": "Our DFT code often warns that a k-mesh, which is shifted off Γ, lacks the crystal's symmetry. For 107 bulk crystals with that warning, the HSE06 gaps were within 0.1 eV of VASP's. Its effect on the slabs is untested.", "warnings": ["Only those faces of Y₂SiO₅ that have small cells were tried, so it may have one of lower energy.", "Only those faces of Rb₂S₅ that have small cells were tried, so it may have one of lower energy.", "Nothing tests how far the two crystals would react in time, or whether this interface could be grown. Other faces, endings or oxygen contents can give very different values."], "substrate": {"formula": "Y2SiO5", "space_group": "C2/c", "lattice_lengths_A": [14.412, 6.704, 10.377], "face": "(10-1)", "cells_in_the_ending": 1, "outer_planes_before_relaxing": "O₄, Y₂ at 0.4 Å, Si₂O₂ at 1.0 Å, Y₂O₂ at 1.7 Å", "on_the_relaxed_bare_face": "each element's outermost atom lies at a depth of 0.0 Å for O, 0.7 Å for Y and 0.9 Å for Si", "hse06_gap_eV": 6.56, "r2scan_rvv10_gap_without_spin_orbit_coupling_eV": 5.42, "spin_orbit_coupling_included": true, "bare_ionisation_energy_eV": 8.18, "bare_electron_affinity_eV": 1.62}, "film": {"formula": "Rb2S5", "space_group": "P2_12_12_1", "lattice_lengths_A": [6.56, 6.819, 17.492], "face": "(001)", "cells_in_the_ending": 1, "outer_planes_before_relaxing": "S, RbS₂ at 0.7 Å, S at 1.2 Å, RbS at 3.1 Å", "on_the_relaxed_bare_face": "each element's outermost atom lies at a depth of 0.0 Å for S and 0.4 Å for Rb", "note": "The lattice lengths are the unstrained crystal's, and the bare levels the strained film's.", "hse06_gap_eV": 2.76, "r2scan_rvv10_gap_without_spin_orbit_coupling_eV": 1.99, "spin_orbit_coupling_included": true, "bare_ionisation_energy_eV": 4.86, "bare_electron_affinity_eV": 2.11}, "fit": "2 cells of Rb₂S₅(001) on 1 of Y₂SiO₅(10-1), with [010] along [010], in 83.7 Å² and 212 atoms; the film is strained by −1.7% and −4.8% in the plane and +3.0% along its normal", "values": {"valence_offset_eV": 2.24, "conduction_offset_eV": -1.56, "work_of_separation_J_per_m2": 0.61, "shortest_distance_across_A": 2.77, "interface_dipole_eV": -1.08, "alignment": "straddling (type I), with the lower conduction edge in Rb₂S₅ and the higher valence edge in Rb₂S₅"}, "standard_errors": {}, "definitions": {"valence_offset_eV": "The film's valence edge less the substrate's.", "conduction_offset_eV": "The film's conduction edge less the substrate's.", "work_of_separation_J_per_m2": "The energy to part the interface into two relaxed slabs, with the film still strained.", "shortest_distance_across_A": "The shortest distance between an atom of the substrate and one of the film.", "interface_dipole_eV": "How far joining raises the film's levels against the substrate's, from where a common vacuum level puts them."}, "search": ["the learned potential PET-MAD, with D3's dispersion, relaxed 32 placings of 2 pairs of endings, and has a work of separation of 0.68 J/m² for this one", "Y₂SiO₅ ends, before relaxing and in one cell of its face, in O₄, Y₂ at 0.4 Å, Si₂O₂ at 1.0 Å, Y₂O₂ at 1.7 Å", "Rb₂S₅ ends, before relaxing and in one cell of its face, in S, RbS₂ at 0.7 Å, S at 1.2 Å, RbS at 3.1 Å", "Rb₂S₅ is chiral, and the search may have laid it in either hand"], "other_endings": ["in the same DFT with Y₂SiO₅ ending in O₂, Y₂O₂ at 0.4 Å, Si₂O₂ at 1.2 Å, Y₂O₂ at 1.8 Å, which ranks 0.14 J/m² behind: valence offset +1.38 eV, conduction offset −2.43 eV, dipole −0.93 eV and work of separation 0.60 J/m², with a bare ionisation energy of 7.17 eV for Y₂SiO₅ and Rb–O nearest across (its joined cell's furthest atom, of S, moved 1.23 Å; less sure, for a rearranged joined cell)"], "bonding": "shortest distance across 2.77 Å (Rb–O, the film's atom first); contacts within 1.17 times their covalent radii and 0.7 Å of both atoms' shortest: Rb–O 4.8 per nm² at 2.77–3.22 Å, S–Y 3.6 per nm² at 2.87–3.33 Å", "structure": {"cell_A": [[6.704, 0.0, 0.0], [0.0, 12.488, 0.0], [0.0, 0.0, 60.48]], "symbols": "O O O O Y Y O O Si Si Y Y O O O O O O O O Y Y Si Si O O Y Y O O O O O O O O Y Y O O Si Si Y Y O O O O O O O O Y Y Si Si O O Y Y O O O O O O O O Y Y O O Si Si Y Y O O O O O O O O Y Y Si Si O O Y Y O O O O O O O O Y Y O O Si Si Y Y O O O O O O O O Y Y Si Si O O Y Y O O O O S Rb S S S S Rb Rb S S S S Rb S S Rb S S S S Rb Rb S S S S Rb S S Rb S S S S Rb Rb S S S S Rb S S Rb S S S S Rb Rb S S S S Rb S S Rb S S S S Rb Rb S S S S Rb S S Rb S S S S Rb Rb S S S S Rb S", "substrate_atoms": 128, "positions_from_the_learned_potential_A": [[1.58, 6.9, 7.05], [1.78, 0.65, 7.05], [0.39, 9.42, 6.89], [2.98, 3.18, 6.91], [1.71, 4.81, 7.61], [1.65, 11.05, 7.61], [3.74, 10.59, 7.84], [6.33, 4.35, 7.84], [0.77, 8.1, 7.75], [2.59, 1.86, 7.76], [5.97, 2.32, 8.56], [4.08, 8.55, 8.56], [1.82, 8.75, 8.88], [1.52, 2.51, 8.88], [3.91, 1.32, 8.6], [6.14, 7.56, 8.58], [6.33, 0.09, 9.24], [3.73, 6.33, 9.24], [1.38, 5.3, 9.82], [1.97, 11.54, 9.82], [4.23, 11.78, 9.65], [5.83, 5.54, 9.65], [2.75, 5.92, 10.48], [0.6, 12.17, 10.48], [5.97, 3.35, 10.44], [4.09, 9.59, 10.44], [1.71, 9.34, 11.01], [1.65, 3.1, 11.01], [3.37, 4.61, 11.22], [6.68, 10.86, 11.21], [2.44, 7.16, 11.45], [0.92, 0.92, 11.45], [4.31, 12.09, 11.97], [5.74, 5.85, 11.97], [3.34, 2.12, 12.26], [0.01, 8.36, 12.26], [4.99, 9.9, 12.45], [5.06, 3.65, 12.45], [0.65, 3.32, 12.93], [2.7, 9.57, 12.93], [3.96, 0.81, 13.0], [6.09, 7.05, 13.0], [2.5, 7.41, 13.67], [0.85, 1.17, 13.67], [5.29, 1.43, 13.74], [4.77, 7.67, 13.74], [0.44, 6.56, 14.14], [2.91, 0.32, 14.14], [2.91, 5.28, 14.34], [0.44, 11.52, 14.34], [4.77, 10.41, 14.75], [5.29, 4.16, 14.75], [0.85, 4.43, 14.82], [2.5, 10.67, 14.82], [6.09, 11.03, 15.49], [3.96, 4.79, 15.49], [2.7, 8.52, 15.56], [0.65, 2.27, 15.56], [5.06, 1.94, 16.04], [4.99, 8.19, 16.04], [0.01, 9.72, 16.23], [3.34, 3.47, 16.23], [5.72, 12.25, 16.48], [4.33, 6.0, 16.48], [0.98, 4.72, 17.07], [2.37, 10.96, 17.07], [6.7, 7.25, 17.32], [3.36, 1.0, 17.32], [1.64, 2.53, 17.51], [1.71, 8.78, 17.51], [4.0, 8.45, 17.99], [6.06, 2.2, 17.99], [0.61, 5.93, 18.06], [2.74, 12.18, 18.06], [5.86, 0.05, 18.74], [4.2, 6.29, 18.74], [1.94, 6.56, 18.81], [1.41, 0.31, 18.81], [3.79, 11.69, 19.21], [6.27, 5.44, 19.21], [6.27, 10.4, 19.41], [3.79, 4.16, 19.41], [1.41, 3.05, 19.81], [1.94, 9.29, 19.81], [4.2, 9.55, 19.89], [5.86, 3.31, 19.89], [2.74, 3.67, 20.56], [0.61, 9.91, 20.56], [6.06, 1.16, 20.63], [4.0, 7.4, 20.63], [1.71, 7.07, 21.11], [1.64, 0.82, 21.11], [3.38, 2.35, 21.26], [6.68, 8.59, 21.27], [2.38, 4.89, 21.54], [0.96, 11.12, 21.56], [4.29, 9.83, 22.14], [5.75, 3.61, 22.14], [3.29, 12.36, 22.39], [0.1, 6.12, 22.49], [5.0, 7.67, 22.6], [5.04, 1.42, 22.57], [0.69, 1.08, 23.07], [2.66, 7.37, 23.07], [3.9, 11.04, 23.13], [6.12, 4.8, 23.17], [2.46, 5.18, 23.79], [0.8, 11.38, 23.82], [5.24, 11.71, 23.81], [4.77, 5.49, 23.82], [0.44, 4.26, 24.33], [2.86, 10.54, 24.3], [3.02, 3.08, 24.25], [0.32, 9.27, 24.43], [4.63, 8.18, 24.87], [5.4, 1.93, 24.81], [1.03, 2.05, 24.92], [2.33, 8.33, 24.97], [5.94, 8.87, 25.61], [4.06, 2.64, 25.45], [2.73, 6.3, 25.69], [0.48, 0.07, 25.71], [5.06, 12.28, 26.02], [4.82, 6.04, 26.07], [6.63, 7.57, 26.33], [3.26, 1.35, 26.07], [5.49, 10.18, 26.43], [4.53, 3.89, 26.34], [5.29, 6.1, 53.59], [0.44, 2.93, 53.21], [3.8, 3.17, 52.89], [3.58, 5.2, 52.87], [0.07, 6.07, 52.09], [6.24, 1.0, 50.51], [2.86, 1.07, 50.2], [5.12, 4.18, 49.83], [1.76, 4.14, 49.49], [1.48, 3.08, 47.77], [4.64, 1.94, 47.28], [4.07, 6.23, 47.18], [0.7, 6.16, 46.97], [3.13, 3.16, 46.5], [6.42, 3.8, 44.5], [4.06, 0.85, 43.99], [0.72, 0.65, 43.75], [1.27, 4.91, 43.71], [4.81, 3.95, 43.17], [5.19, 2.87, 41.47], [1.84, 2.75, 41.18], [6.25, 5.89, 40.76], [2.94, 5.95, 40.48], [3.23, 0.75, 38.75], [0.07, 1.89, 38.28], [0.64, 3.84, 38.17], [4.02, 3.91, 37.95], [1.57, 0.67, 37.5], [4.99, 6.28, 35.48], [0.66, 2.98, 34.98], [3.99, 3.18, 34.74], [3.43, 5.15, 34.7], [6.59, 6.12, 34.16], [6.31, 0.96, 32.46], [2.95, 1.02, 32.12], [5.24, 4.21, 31.71], [1.85, 4.13, 31.56], [1.28, 2.9, 30.02], [4.54, 2.07, 29.15], [4.53, 6.16, 28.89], [1.27, 5.92, 28.18], [2.72, 2.91, 28.54], [5.29, 12.35, 53.59], [0.44, 9.18, 53.21], [3.8, 9.42, 52.89], [3.58, 11.45, 52.87], [0.07, 12.31, 52.09], [6.24, 7.25, 50.51], [2.86, 7.31, 50.2], [5.12, 10.43, 49.83], [1.76, 10.38, 49.49], [1.48, 9.33, 47.77], [4.64, 8.19, 47.28], [4.07, 12.47, 47.18], [0.7, 12.41, 46.97], [3.13, 9.41, 46.5], [6.42, 10.04, 44.5], [4.06, 7.09, 43.99], [0.72, 6.89, 43.75], [1.27, 11.16, 43.71], [4.81, 10.19, 43.17], [5.19, 9.12, 41.47], [1.84, 8.99, 41.18], [6.25, 12.14, 40.76], [2.94, 12.19, 40.48], [3.23, 6.99, 38.75], [0.07, 8.13, 38.28], [0.64, 10.09, 38.17], [4.02, 10.16, 37.95], [1.57, 6.91, 37.5], [4.99, 0.04, 35.48], [0.66, 9.22, 34.98], [3.99, 9.43, 34.74], [3.43, 11.4, 34.7], [6.59, 12.36, 34.16], [6.3, 7.25, 32.48], [2.91, 7.3, 32.0], [5.29, 10.42, 31.62], [1.88, 10.3, 31.06], [1.42, 9.11, 29.46], [4.67, 8.21, 28.96], [4.75, 0.04, 28.85], [1.49, 12.23, 28.27], [3.03, 9.15, 28.12]], "relaxed_positions_A": [[1.58, 6.9, 7.05], [1.78, 0.65, 7.05], [0.39, 9.42, 6.89], [2.98, 3.18, 6.91], [1.71, 4.81, 7.61], [1.65, 11.05, 7.61], [3.74, 10.59, 7.84], [6.33, 4.35, 7.84], [0.77, 8.1, 7.75], [2.59, 1.86, 7.76], [5.97, 2.32, 8.56], [4.08, 8.55, 8.56], [1.82, 8.75, 8.88], [1.52, 2.51, 8.88], [3.91, 1.32, 8.6], [6.14, 7.56, 8.58], [6.33, 0.09, 9.24], [3.73, 6.33, 9.24], [1.38, 5.3, 9.82], [1.97, 11.54, 9.82], [4.23, 11.78, 9.65], [5.83, 5.54, 9.65], [2.75, 5.92, 10.48], [0.6, 12.17, 10.48], [5.97, 3.35, 10.44], [4.09, 9.59, 10.44], [1.71, 9.34, 11.01], [1.65, 3.1, 11.01], [3.37, 4.61, 11.22], [6.68, 10.86, 11.21], [2.44, 7.16, 11.45], [0.92, 0.92, 11.45], [4.31, 12.09, 11.97], [5.74, 5.85, 11.97], [3.34, 2.12, 12.26], [0.01, 8.36, 12.26], [4.99, 9.9, 12.45], [5.06, 3.65, 12.45], [0.65, 3.32, 12.93], [2.7, 9.57, 12.93], [3.96, 0.81, 13.0], [6.09, 7.05, 13.0], [2.5, 7.41, 13.67], [0.85, 1.17, 13.67], [5.29, 1.43, 13.74], [4.77, 7.67, 13.74], [0.44, 6.56, 14.14], [2.91, 0.32, 14.14], [2.91, 5.28, 14.34], [0.44, 11.52, 14.34], [4.77, 10.41, 14.75], [5.29, 4.16, 14.75], [0.85, 4.43, 14.82], [2.5, 10.67, 14.82], [6.09, 11.03, 15.49], [3.96, 4.79, 15.49], [2.7, 8.52, 15.56], [0.65, 2.27, 15.56], [5.06, 1.94, 16.04], [4.99, 8.19, 16.04], [0.01, 9.72, 16.23], [3.34, 3.47, 16.23], [5.72, 12.25, 16.48], [4.33, 6.0, 16.48], [0.98, 4.72, 17.07], [2.37, 10.96, 17.07], [6.7, 7.25, 17.32], [3.36, 1.0, 17.32], [1.64, 2.53, 17.51], [1.71, 8.78, 17.51], [4.0, 8.45, 17.99], [6.06, 2.2, 17.99], [0.61, 5.93, 18.06], [2.74, 12.18, 18.06], [5.86, 0.05, 18.74], [4.2, 6.29, 18.74], [1.94, 6.56, 18.81], [1.41, 0.31, 18.81], [3.79, 11.69, 19.21], [6.27, 5.44, 19.21], [6.27, 10.4, 19.41], [3.79, 4.16, 19.41], [1.41, 3.05, 19.81], [1.94, 9.29, 19.81], [4.2, 9.55, 19.89], [5.86, 3.31, 19.89], [2.74, 3.67, 20.56], [0.61, 9.91, 20.56], [6.06, 1.16, 20.63], [4.0, 7.4, 20.63], [1.71, 7.07, 21.11], [1.64, 0.82, 21.11], [3.37, 2.35, 21.27], [6.68, 8.59, 21.29], [2.38, 4.89, 21.54], [0.96, 11.12, 21.57], [4.28, 9.83, 22.14], [5.75, 3.61, 22.15], [3.29, 12.36, 22.39], [0.09, 6.12, 22.49], [4.99, 7.67, 22.6], [5.04, 1.42, 22.57], [0.69, 1.08, 23.07], [2.66, 7.37, 23.07], [3.89, 11.04, 23.13], [6.12, 4.8, 23.17], [2.45, 5.18, 23.78], [0.79, 11.39, 23.82], [5.24, 11.71, 23.8], [4.77, 5.49, 23.82], [0.43, 4.27, 24.34], [2.87, 10.56, 24.31], [3.01, 3.08, 24.26], [0.32, 9.28, 24.45], [4.63, 8.19, 24.87], [5.39, 1.93, 24.81], [1.02, 2.06, 24.91], [2.34, 8.33, 24.96], [5.94, 8.87, 25.62], [4.06, 2.64, 25.45], [2.72, 6.31, 25.69], [0.47, 0.08, 25.71], [5.05, 12.27, 26.01], [4.82, 6.03, 26.06], [6.6, 7.58, 26.36], [3.26, 1.35, 26.09], [5.48, 10.18, 26.43], [4.51, 3.89, 26.34], [5.31, 6.1, 53.56], [0.45, 2.94, 53.18], [3.81, 3.17, 52.86], [3.59, 5.2, 52.84], [0.08, 6.07, 52.05], [6.26, 1.0, 50.48], [2.88, 1.07, 50.17], [5.13, 4.18, 49.8], [1.78, 4.14, 49.46], [1.5, 3.09, 47.74], [4.65, 1.95, 47.25], [4.09, 6.23, 47.15], [0.71, 6.17, 46.94], [3.15, 3.17, 46.47], [6.43, 3.8, 44.47], [4.08, 0.85, 43.96], [0.74, 0.65, 43.72], [1.29, 4.92, 43.68], [4.83, 3.95, 43.14], [5.21, 2.87, 41.44], [1.85, 2.75, 41.15], [6.27, 5.9, 40.73], [2.95, 5.95, 40.45], [3.24, 0.75, 38.72], [0.08, 1.89, 38.24], [0.66, 3.85, 38.14], [4.03, 3.92, 37.92], [1.59, 0.67, 37.47], [5.01, 6.29, 35.45], [0.67, 2.98, 34.94], [4.01, 3.18, 34.71], [3.45, 5.16, 34.67], [6.61, 6.12, 34.12], [6.31, 0.94, 32.41], [2.96, 1.02, 32.12], [5.25, 4.2, 31.72], [1.87, 4.11, 31.59], [1.33, 2.9, 30.03], [4.59, 2.1, 29.15], [4.5, 6.21, 28.91], [1.27, 5.95, 28.18], [2.78, 2.96, 28.56], [5.31, 12.35, 53.56], [0.45, 9.18, 53.18], [3.81, 9.42, 52.86], [3.59, 11.45, 52.84], [0.08, 12.31, 52.05], [6.26, 7.25, 50.48], [2.88, 7.32, 50.17], [5.13, 10.43, 49.8], [1.78, 10.38, 49.46], [1.5, 9.33, 47.74], [4.65, 8.19, 47.25], [4.09, 12.48, 47.15], [0.71, 12.41, 46.94], [3.15, 9.41, 46.47], [6.43, 10.04, 44.47], [4.08, 7.1, 43.96], [0.74, 6.89, 43.72], [1.29, 11.16, 43.68], [4.83, 10.19, 43.14], [5.21, 9.12, 41.44], [1.85, 8.99, 41.15], [6.27, 12.14, 40.73], [2.95, 12.2, 40.45], [3.24, 7.0, 38.72], [0.08, 8.13, 38.24], [0.66, 10.09, 38.14], [4.03, 10.16, 37.92], [1.59, 6.92, 37.47], [5.01, 0.04, 35.45], [0.67, 9.22, 34.94], [4.01, 9.43, 34.71], [3.45, 11.4, 34.67], [6.61, 12.37, 34.12], [6.29, 7.23, 32.43], [2.92, 7.3, 31.98], [5.3, 10.41, 31.64], [1.91, 10.3, 31.06], [1.43, 9.13, 29.45], [4.69, 8.26, 28.97], [4.74, 0.06, 28.87], [1.49, 12.27, 28.27], [3.05, 9.18, 28.11]], "largest_force_eV_per_A": 0.064}, "run_times": ["structure search with the learned potential PET-MAD and D3 (212 atoms): 835 s on 16 vCPUs (AMD EPYC).", "r²SCAN+rVV10 potentials and edges of a bulk crystal in our DFT code, 2 runs (28 to 32 atoms): 16 to 22 s each on 16 vCPUs (AMD EPYC, Intel Xeon).", "HSE06 band edges of a bulk crystal in our DFT code, 2 runs (28 to 32 atoms): 7 to 35 s each on 60 vCPUs (AMD EPYC, Intel Xeon).", "r²SCAN+rVV10 relaxation of a slab in our DFT code, 5 runs (84 to 212 atoms): 68 to 845 s each on 16 vCPUs (AMD EPYC, Intel Xeon).", "r²SCAN+rVV10 single point of a slab in our DFT code, 5 runs (84 to 212 atoms): 54 to 250 s each on 16 vCPUs (AMD EPYC, Intel Xeon)."]}